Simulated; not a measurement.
{"material": "R-3c Ba₃W₂O₉(01-12) on Cmcm Ta₃N₅(001)", "family": "junctions of semiconductors and insulators", "design": {"substrate": "Ta3N5", "film": "Ba3W2O9", "fit": 1}, "method": "One abrupt interface between two stoichiometric slabs in vacuum, at 0 K, with the film strained to the substrate. Indices are on the axes of each space group's standard setting. Each crystal was relaxed beforehand in r²SCAN+rVV10 in VASP. The learned potential PET-MAD ranked its faces and endings, and with D3 chose the arrangement, and but for magnetic metals and some other magnets set the film's thinning and inner displacements and each slab's far face, which DFT holds as they are. r²SCAN+rVV10 in our DFT code (PAW, 480 eV, dipole correction) relaxed up to 6 Å on each side of the interface, and the same atoms of each slab alone, for up to three pairs of endings. The values are those of the pair with the highest work of separation less the cost of its two cuts, which is the potential's less what the bare slabs gain in DFT. Band edges are those of the unstrained bulk crystals in HSE06, plus any spin–orbit shift from r²SCAN in VASP, lined up by the atoms' potentials in each slab's middle, and followed to the interface along any field there.", "check_against_measurements": {"summary": "The valence offsets were compared with published measurements on 103 pairs, whatever face was measured, and the conduction offsets on 40, many of them derived from measured gaps. They were 0.91 and 0.93 eV off (root mean square). Half of the valence offsets were within 0.38 eV, but 19 missed by over 1 eV, and the worst by 3.9 eV. Sorted afterwards, those with a face that is said to be made neutral by a partly filled plane, or with a warning of a field, did no better than predicting no change, and those with a gap of over 6 eV were about 1.2 eV off. The work and the dipole are unchecked. About a fifth of the library was added after this comparison: most of its magnets, ordered alloys and semimetals, every crystal of over 24 atoms, and those with Pr, Nd or a noble gas.", "properties": {"valence offset": {"bar": "missed, with a mean error in a change of 0.92 eV, against a bar of 0.35 and 1.76 for predicting no change", "least_change_taken_as_resolved": "0.95 eV"}, "conduction offset": {"bar": "missed, with a mean error in a change of 0.70 eV, against a bar of 0.35 and 1.42 for predicting no change", "least_change_taken_as_resolved": "0.95 eV"}}}, "known_limit": "Our DFT code often warns that a k-mesh, which is shifted off Γ, lacks the crystal's symmetry. For 107 bulk crystals with that warning, the HSE06 gaps were within 0.1 eV of VASP's. Its effect on the slabs is untested.", "warnings": ["Only those faces of Ba₃W₂O₉ that have small cells were tried, so it may have one of lower energy.", "Nothing tests how far the two crystals would react in time, or whether this interface could be grown. Other faces, endings or oxygen contents can give very different values."], "caution": "Some of these results are doubtful; see the notes after them.", "substrate": {"formula": "Ta3N5", "space_group": "Cmcm", "lattice_lengths_A": [3.874, 10.24, 10.272], "face": "(001)", "cells_in_the_ending": 1, "outer_planes_before_relaxing": "TaN, N at 0.6 Å, TaN at 2.0 Å", "on_the_relaxed_bare_face": "each element's outermost atom lies at a depth of 0.0 Å for N and 0.2 Å for Ta", "hse06_gap_eV": 2.24, "r2scan_rvv10_gap_without_spin_orbit_coupling_eV": 1.58, "spin_orbit_coupling_included": true, "bare_ionisation_energy_eV": 5.39, "bare_electron_affinity_eV": 3.15}, "film": {"formula": "Ba3W2O9", "space_group": "R-3c", "lattice_lengths_A": [10.1, 10.1, 13.839], "face": "(01-12)", "cells_in_the_ending": 1, "outer_planes_before_relaxing": "O₂, Ba₂O₂ at 0.9 Å, W₂O₂ at 1.6 Å, O₂ at 1.8 Å (the cut goes through a plane of O₄, and leaves it partly filled, with O₂)", "on_the_relaxed_bare_face": "each element's outermost atom lies at a depth of 0.0 Å for O, 1.0 Å for Ba and 1.4 Å for W", "note": "The lattice lengths are the unstrained crystal's, and the bare levels the strained film's.", "hse06_gap_eV": 4.92, "r2scan_rvv10_gap_without_spin_orbit_coupling_eV": 3.89, "spin_orbit_coupling_included": true, "bare_ionisation_energy_eV": 6.93, "bare_electron_affinity_eV": 2.01}, "fit": "1 cell of Ba₃W₂O₉(01-12) on 4 of Ta₃N₅(001), with [01-1-1] along [100], in 79.3 Å² and 272 atoms; the film is strained by +4.2% and +1.4% in the plane and −2.5% along its normal", "values": {"valence_offset_eV": -2.4, "conduction_offset_eV": 0.29, "work_of_separation_J_per_m2": 0.96, "shortest_distance_across_A": 2.05, "interface_dipole_eV": -0.86, "alignment": "straddling (type I), with the lower conduction edge in Ta₃N₅ and the higher valence edge in Ta₃N₅"}, "standard_errors": {}, "definitions": {"valence_offset_eV": "The film's valence edge less the substrate's.", "conduction_offset_eV": "The film's conduction edge less the substrate's.", "work_of_separation_J_per_m2": "The energy to part the interface into two relaxed slabs, with the film still strained.", "shortest_distance_across_A": "The shortest distance between an atom of the substrate and one of the film.", "interface_dipole_eV": "How far joining raises the film's levels against the substrate's, from where a common vacuum level puts them."}, "search": ["the learned potential PET-MAD, with D3's dispersion, relaxed 32 placings, and has a work of separation of 1.07 J/m² for this one", "Ta₃N₅ ends, before relaxing and in one cell of its face, in TaN, N at 0.6 Å, TaN at 2.0 Å", "Ba₃W₂O₉ ends, before relaxing and in one cell of its face, in O₂, Ba₂O₂ at 0.9 Å, W₂O₂ at 1.6 Å, O₂ at 1.8 Å (the cut goes through a plane of O₄, and leaves it partly filled, with O₂)"], "other_endings": [], "bonding": "shortest distance across 2.05 Å (O–Ta, the film's atom first); contacts within 1.17 times their covalent radii and 0.7 Å of both atoms' shortest: O–Ta 2.5 per nm² at 2.05–2.14 Å, Ba–N 3.8 per nm² at 2.74–2.94 Å", "structure": {"cell_A": [[-7.748, 0.0, 0.0], [0.0, -10.24, 0.0], [0.0, 0.0, 60.48]], "symbols": "Ta N N Ta N N N Ta Ta N N Ta N N N Ta Ta N N Ta N N N Ta Ta N N Ta N N N Ta Ta N N Ta N N N Ta Ta N N Ta N N N Ta Ta N N Ta N N N Ta Ta N N Ta N N N Ta Ta N N Ta N N N Ta Ta N N Ta N N N Ta Ta N N Ta N N N Ta Ta N N Ta N N N Ta Ta N N Ta N N N Ta Ta N N Ta N N N Ta Ta N N Ta N N N Ta Ta N N Ta N N N Ta Ta N N Ta N N N Ta Ta N N Ta N N N Ta Ta N N Ta N N N Ta Ta N N Ta N N N Ta O O Ba Ba O O W W O O O O Ba Ba O O O O O O W W O O Ba Ba O O O O Ba Ba O O W W O O O O Ba Ba O O O O O O W W O O Ba Ba O O O O Ba Ba O O W W O O O O Ba Ba O O O O O O W W O O Ba Ba O O O O Ba Ba O O W W O O O O Ba Ba O O O O O O W W O O Ba Ba O O", "substrate_atoms": 160, "positions_from_the_learned_potential_A": [[-1.94, -3.66, 6.97], [-3.88, -3.1, 6.7], [-3.88, -0.3, 7.42], [-3.87, -1.88, 8.52], [-1.94, -2.61, 8.63], [-3.87, -0.46, 10.03], [-3.87, -3.13, 10.44], [-1.93, -3.74, 10.63], [-3.87, -1.37, 11.85], [-1.94, -1.96, 11.99], [-1.94, -4.64, 12.45], [-1.94, -3.1, 13.8], [-3.87, -2.43, 13.8], [-1.94, -4.64, 15.14], [-1.94, -1.96, 15.61], [-3.87, -1.37, 15.75], [-1.94, -3.75, 16.98], [-3.87, -3.16, 17.12], [-3.87, -0.48, 17.59], [-3.87, -2.02, 18.93], [-1.94, -2.69, 18.93], [-3.87, -0.48, 20.28], [-3.87, -3.16, 20.75], [-1.94, -3.75, 20.89], [-3.87, -1.37, 22.12], [-1.94, -1.96, 22.26], [-1.94, -4.64, 22.73], [-1.94, -3.1, 24.07], [-3.87, -2.43, 24.07], [-1.94, -4.64, 25.41], [-1.94, -1.96, 25.88], [-3.87, -1.37, 26.02], [-1.93, -3.75, 27.24], [-3.88, -3.13, 27.42], [-3.84, -0.45, 27.85], [-3.9, -1.88, 29.34], [-1.92, -2.6, 29.16], [-3.96, -0.4, 30.61], [-3.81, -3.16, 31.06], [-1.93, -3.7, 30.76], [-0.0, -8.78, 6.97], [-1.94, -8.22, 6.7], [-1.94, -5.42, 7.42], [-1.94, -7.0, 8.52], [-0.0, -7.73, 8.63], [-1.94, -5.58, 10.03], [-1.94, -8.25, 10.44], [-7.75, -8.86, 10.63], [-1.94, -6.49, 11.85], [0.0, -7.08, 11.99], [-7.75, -9.76, 12.45], [-7.75, -8.22, 13.8], [-1.94, -7.55, 13.8], [-7.75, -9.76, 15.14], [0.0, -7.08, 15.61], [-1.94, -6.49, 15.75], [-0.0, -8.87, 16.98], [-1.94, -8.28, 17.12], [-1.94, -5.6, 17.59], [-1.94, -7.14, 18.93], [0.0, -7.81, 18.93], [-1.94, -5.6, 20.28], [-1.94, -8.28, 20.75], [-0.0, -8.87, 20.89], [-1.94, -6.49, 22.12], [0.0, -7.08, 22.26], [-7.75, -9.76, 22.73], [-7.75, -8.22, 24.07], [-1.94, -7.55, 24.07], [-7.75, -9.76, 25.41], [0.0, -7.08, 25.88], [-1.94, -6.49, 26.02], [-0.01, -8.86, 27.25], [-1.94, -8.26, 27.41], [-1.96, -5.59, 27.83], [-1.91, -7.07, 29.35], [-0.01, -7.79, 29.29], [-1.92, -5.5, 30.45], [-2.0, -8.26, 31.08], [-7.74, -8.86, 31.09], [-5.81, -3.66, 6.97], [-0.0, -3.1, 6.7], [-0.0, -0.3, 7.42], [-0.0, -1.88, 8.52], [-5.81, -2.61, 8.63], [-7.75, -0.46, 10.03], [-0.0, -3.13, 10.44], [-5.81, -3.74, 10.63], [0.0, -1.37, 11.85], [-5.81, -1.96, 11.99], [-5.81, -4.64, 12.45], [-5.81, -3.1, 13.8], [0.0, -2.43, 13.8], [-5.81, -4.64, 15.14], [-5.81, -1.96, 15.61], [0.0, -1.37, 15.75], [-5.81, -3.75, 16.98], [0.0, -3.16, 17.12], [-0.0, -0.48, 17.59], [-0.0, -2.02, 18.93], [-5.81, -2.69, 18.93], [-0.0, -0.48, 20.28], [0.0, -3.16, 20.75], [-5.81, -3.75, 20.89], [0.0, -1.37, 22.12], [-5.81, -1.96, 22.26], [-5.81, -4.64, 22.73], [-5.81, -3.1, 24.07], [0.0, -2.43, 24.07], [-5.81, -4.64, 25.41], [-5.81, -1.96, 25.88], [0.0, -1.37, 26.02], [-5.8, -3.76, 27.25], [-7.73, -3.14, 27.42], [-0.01, -0.46, 27.85], [-7.69, -1.88, 29.33], [-5.8, -2.6, 29.26], [-7.67, -0.34, 30.51], [-0.01, -3.2, 31.1], [-5.8, -3.81, 30.96], [-3.88, -8.78, 6.97], [-5.81, -8.22, 6.7], [-5.81, -5.42, 7.42], [-5.81, -7.0, 8.52], [-3.87, -7.73, 8.63], [-5.81, -5.58, 10.03], [-5.81, -8.25, 10.44], [-3.87, -8.86, 10.63], [-5.81, -6.49, 11.85], [-3.87, -7.08, 11.99], [-3.87, -9.76, 12.45], [-3.87, -8.22, 13.8], [-5.81, -7.55, 13.8], [-3.87, -9.76, 15.14], [-3.87, -7.08, 15.61], [-5.81, -6.49, 15.75], [-3.87, -8.87, 16.98], [-5.81, -8.28, 17.12], [-5.81, -5.6, 17.59], [-5.81, -7.14, 18.93], [-3.87, -7.81, 18.93], [-5.81, -5.6, 20.28], [-5.81, -8.28, 20.75], [-3.87, -8.87, 20.89], [-5.81, -6.49, 22.12], [-3.87, -7.08, 22.26], [-3.87, -9.76, 22.73], [-3.87, -8.22, 24.07], [-5.81, -7.55, 24.07], [-3.87, -9.76, 25.41], [-3.87, -7.08, 25.88], [-5.81, -6.49, 26.02], [-3.87, -8.85, 27.23], [-5.82, -8.26, 27.41], [-5.8, -5.6, 27.83], [-5.85, -7.1, 29.31], [-3.89, -7.82, 29.19], [-5.83, -5.52, 30.42], [-5.79, -8.25, 31.14], [-3.89, -8.81, 30.88], [-0.27, -9.21, 53.78], [-4.15, -6.25, 53.78], [-1.64, -6.93, 52.83], [-5.52, -8.53, 52.83], [-1.42, -1.64, 52.94], [-5.29, -3.57, 52.94], [-0.83, -0.04, 52.43], [-4.7, -5.18, 52.43], [-2.45, -9.44, 52.12], [-6.33, -6.01, 52.11], [-6.7, -0.69, 52.07], [-2.82, -4.53, 52.07], [-7.58, -3.35, 51.3], [-3.71, -1.87, 51.3], [-7.66, -8.76, 51.15], [-3.8, -6.69, 51.15], [-4.77, -4.45, 50.44], [-0.9, -0.76, 50.44], [-1.27, -5.99, 50.4], [-5.14, -9.47, 50.41], [-2.87, -5.17, 50.09], [-6.74, -0.04, 50.09], [-2.35, -3.5, 49.59], [-6.23, -1.72, 49.58], [-2.14, -8.6, 49.45], [-6.01, -6.85, 49.45], [-3.45, -5.92, 48.55], [-7.32, -9.53, 48.55], [-7.34, -4.37, 48.57], [-3.46, -0.86, 48.57], [-0.91, -1.77, 47.73], [-4.79, -3.45, 47.73], [-0.69, -6.84, 47.65], [-4.55, -8.62, 47.65], [-0.2, -5.19, 47.07], [-4.08, -0.03, 47.07], [-1.77, -4.34, 46.76], [-5.65, -0.87, 46.76], [-6.03, -5.92, 46.75], [-2.15, -9.54, 46.75], [-7.02, -8.58, 45.94], [-3.15, -6.88, 45.94], [-7.01, -3.71, 45.94], [-3.15, -1.51, 45.94], [-4.13, -9.53, 45.12], [-0.26, -5.91, 45.12], [-0.64, -0.88, 45.12], [-4.51, -4.34, 45.12], [-2.21, -0.03, 44.81], [-6.08, -5.18, 44.81], [-1.72, -8.62, 44.23], [-5.6, -6.84, 44.23], [-1.5, -3.45, 44.15], [-5.37, -1.77, 44.15], [-2.82, -0.85, 43.31], [-6.69, -4.36, 43.31], [-6.74, -9.49, 43.28], [-2.86, -5.98, 43.28], [-0.31, -6.89, 42.44], [-4.19, -8.57, 42.44], [-0.09, -1.72, 42.35], [-3.95, -3.5, 42.36], [-7.35, -0.07, 41.78], [-3.48, -5.15, 41.78], [-1.17, -9.46, 41.47], [-5.05, -5.99, 41.47], [-5.43, -0.8, 41.46], [-1.55, -4.42, 41.46], [-6.42, -3.46, 40.65], [-2.55, -1.76, 40.65], [-6.41, -8.83, 40.65], [-2.55, -6.63, 40.64], [-3.53, -4.41, 39.83], [-7.41, -0.79, 39.83], [-0.04, -6.0, 39.82], [-3.91, -9.46, 39.83], [-1.61, -5.15, 39.52], [-5.48, -0.06, 39.52], [-1.12, -3.5, 38.94], [-5.0, -1.72, 38.93], [-0.9, -8.57, 38.86], [-4.77, -6.89, 38.86], [-2.21, -5.99, 38.02], [-6.09, -9.52, 37.99], [-6.07, -4.48, 38.07], [-2.19, -0.7, 37.91], [-7.41, -1.72, 37.18], [-3.57, -3.43, 37.17], [-7.11, -6.9, 37.04], [-3.32, -8.59, 36.83], [-6.74, -5.18, 36.55], [-2.79, -0.03, 36.35], [-0.61, -4.45, 36.31], [-4.38, -0.83, 36.07], [-4.71, -5.89, 36.11], [-0.86, -9.45, 35.9], [-5.88, -8.53, 35.31], [-1.96, -6.97, 35.27], [-5.83, -3.7, 35.54], [-1.8, -1.54, 35.4], [-2.79, -9.65, 34.33], [-6.75, -5.88, 34.59], [-7.08, -0.94, 34.44], [-3.28, -4.28, 34.41], [-0.95, -0.16, 34.05], [-4.86, -5.19, 34.28], [-0.22, -8.93, 33.17], [-4.28, -6.73, 33.61], [-0.3, -3.47, 33.89], [-4.13, -1.65, 33.41], [-1.56, -1.29, 32.82], [-5.6, -4.03, 32.95]], "relaxed_positions_A": [[-1.94, -3.66, 6.97], [-3.88, -3.1, 6.7], [-3.88, -0.3, 7.42], [-3.87, -1.88, 8.52], [-1.94, -2.61, 8.63], [-3.87, -0.46, 10.03], [-3.87, -3.13, 10.44], [-1.93, -3.74, 10.63], [-3.87, -1.37, 11.85], [-1.94, -1.96, 11.99], [-1.94, -4.64, 12.45], [-1.94, -3.1, 13.8], [-3.87, -2.43, 13.8], [-1.94, -4.64, 15.14], [-1.94, -1.96, 15.61], [-3.87, -1.37, 15.75], [-1.94, -3.75, 16.98], [-3.87, -3.16, 17.12], [-3.87, -0.48, 17.59], [-3.87, -2.02, 18.93], [-1.94, -2.69, 18.93], [-3.87, -0.48, 20.28], [-3.87, -3.16, 20.75], [-1.94, -3.75, 20.89], [-3.87, -1.37, 22.12], [-1.94, -1.96, 22.26], [-1.94, -4.64, 22.73], [-1.94, -3.1, 24.07], [-3.87, -2.43, 24.07], [-1.94, -4.64, 25.41], [-1.94, -1.96, 25.88], [-3.87, -1.37, 26.02], [-1.94, -3.74, 27.23], [-3.88, -3.14, 27.44], [-3.85, -0.45, 27.85], [-3.91, -1.83, 29.32], [-1.92, -2.57, 29.17], [-3.95, -0.37, 30.63], [-3.83, -3.13, 31.08], [-1.94, -3.68, 30.77], [-0.0, -8.78, 6.97], [-1.94, -8.22, 6.7], [-1.94, -5.42, 7.42], [-1.94, -7.0, 8.52], [-0.0, -7.73, 8.63], [-1.94, -5.58, 10.03], [-1.94, -8.25, 10.44], [-7.75, -8.86, 10.63], [-1.94, -6.49, 11.85], [0.0, -7.08, 11.99], [-7.75, -9.76, 12.45], [-7.75, -8.22, 13.8], [-1.94, -7.55, 13.8], [-7.75, -9.76, 15.14], [0.0, -7.08, 15.61], [-1.94, -6.49, 15.75], [0.0, -8.87, 16.98], [-1.94, -8.28, 17.12], [-1.94, -5.6, 17.59], [-1.94, -7.14, 18.93], [0.0, -7.81, 18.93], [-1.94, -5.6, 20.28], [-1.94, -8.28, 20.75], [0.0, -8.87, 20.89], [-1.94, -6.49, 22.12], [0.0, -7.08, 22.26], [-7.75, -9.76, 22.73], [-7.75, -8.22, 24.07], [-1.94, -7.55, 24.07], [-7.75, -9.76, 25.41], [0.0, -7.08, 25.88], [-1.94, -6.49, 26.02], [-0.01, -8.85, 27.23], [-1.93, -8.26, 27.43], [-1.95, -5.59, 27.83], [-1.91, -7.05, 29.33], [-0.0, -7.79, 29.28], [-1.94, -5.49, 30.47], [-1.98, -8.24, 31.08], [-7.73, -8.83, 31.07], [-5.81, -3.66, 6.97], [-0.0, -3.1, 6.7], [-0.0, -0.3, 7.42], [-0.0, -1.88, 8.52], [-5.81, -2.61, 8.63], [-7.75, -0.46, 10.03], [-0.0, -3.13, 10.44], [-5.81, -3.74, 10.63], [0.0, -1.37, 11.85], [-5.81, -1.96, 11.99], [-5.81, -4.64, 12.45], [-5.81, -3.1, 13.8], [0.0, -2.43, 13.8], [-5.81, -4.64, 15.14], [-5.81, -1.96, 15.61], [0.0, -1.37, 15.75], [-5.81, -3.75, 16.98], [0.0, -3.16, 17.12], [0.0, -0.48, 17.59], [0.0, -2.02, 18.93], [-5.81, -2.69, 18.93], [0.0, -0.48, 20.28], [0.0, -3.16, 20.75], [-5.81, -3.75, 20.89], [0.0, -1.37, 22.12], [-5.81, -1.96, 22.26], [-5.81, -4.64, 22.73], [-5.81, -3.1, 24.07], [0.0, -2.43, 24.07], [-5.81, -4.64, 25.41], [-5.81, -1.96, 25.88], [0.0, -1.37, 26.02], [-5.81, -3.74, 27.24], [-7.74, -3.15, 27.42], [-0.01, -0.46, 27.85], [-7.69, -1.83, 29.31], [-5.81, -2.6, 29.26], [-7.65, -0.35, 30.55], [-0.01, -3.21, 31.12], [-5.81, -3.8, 30.94], [-3.88, -8.78, 6.97], [-5.81, -8.22, 6.7], [-5.81, -5.42, 7.42], [-5.81, -7.0, 8.52], [-3.87, -7.73, 8.63], [-5.81, -5.58, 10.03], [-5.81, -8.25, 10.44], [-3.87, -8.86, 10.63], [-5.81, -6.49, 11.85], [-3.87, -7.08, 11.99], [-3.87, -9.76, 12.45], [-3.87, -8.22, 13.8], [-5.81, -7.55, 13.8], [-3.87, -9.76, 15.14], [-3.87, -7.08, 15.61], [-5.81, -6.49, 15.75], [-3.87, -8.87, 16.98], [-5.81, -8.28, 17.12], [-5.81, -5.6, 17.59], [-5.81, -7.14, 18.93], [-3.87, -7.81, 18.93], [-5.81, -5.6, 20.28], [-5.81, -8.28, 20.75], [-3.87, -8.87, 20.89], [-5.81, -6.49, 22.12], [-3.87, -7.08, 22.26], [-3.87, -9.76, 22.73], [-3.87, -8.22, 24.07], [-5.81, -7.55, 24.07], [-3.87, -9.76, 25.41], [-3.87, -7.08, 25.88], [-5.81, -6.49, 26.02], [-3.87, -8.84, 27.22], [-5.82, -8.27, 27.42], [-5.81, -5.6, 27.83], [-5.85, -7.06, 29.28], [-3.89, -7.8, 29.21], [-5.83, -5.53, 30.44], [-5.8, -8.25, 31.16], [-3.89, -8.77, 30.9], [-0.26, -9.19, 53.76], [-4.14, -6.24, 53.76], [-1.63, -6.92, 52.81], [-5.51, -8.52, 52.81], [-1.41, -1.63, 52.92], [-5.28, -3.56, 52.92], [-0.82, -0.03, 52.41], [-4.69, -5.17, 52.41], [-2.44, -9.43, 52.09], [-6.32, -6.0, 52.09], [-6.69, -0.68, 52.05], [-2.82, -4.52, 52.05], [-7.57, -3.33, 51.28], [-3.7, -1.86, 51.27], [-7.66, -8.75, 51.12], [-3.79, -6.68, 51.12], [-4.76, -4.43, 50.41], [-0.89, -0.75, 50.41], [-1.27, -5.98, 50.38], [-5.14, -9.46, 50.38], [-2.86, -5.16, 50.07], [-6.73, -0.03, 50.07], [-2.34, -3.48, 49.56], [-6.23, -1.7, 49.56], [-2.13, -8.59, 49.43], [-6.01, -6.84, 49.43], [-3.45, -5.9, 48.53], [-7.32, -9.51, 48.53], [-7.33, -4.35, 48.55], [-3.46, -0.85, 48.54], [-0.9, -1.76, 47.7], [-4.78, -3.43, 47.7], [-0.68, -6.82, 47.62], [-4.55, -8.61, 47.63], [-0.2, -5.17, 47.04], [-4.07, -0.02, 47.05], [-1.76, -4.33, 46.73], [-5.64, -0.86, 46.74], [-6.02, -5.91, 46.73], [-2.14, -9.53, 46.73], [-7.01, -8.57, 45.92], [-3.14, -6.86, 45.92], [-7.0, -3.7, 45.92], [-3.14, -1.49, 45.91], [-4.12, -9.52, 45.1], [-0.25, -5.9, 45.1], [-0.63, -0.86, 45.09], [-4.5, -4.33, 45.09], [-2.2, -0.02, 44.79], [-6.07, -5.17, 44.79], [-1.71, -8.61, 44.2], [-5.59, -6.82, 44.2], [-1.49, -3.43, 44.12], [-5.37, -1.76, 44.13], [-2.81, -0.84, 43.29], [-6.68, -4.35, 43.29], [-6.73, -9.47, 43.26], [-2.86, -5.97, 43.25], [-0.3, -6.88, 42.41], [-4.18, -8.55, 42.41], [-0.08, -1.7, 42.33], [-3.95, -3.49, 42.34], [-7.34, -0.05, 41.75], [-3.47, -5.14, 41.75], [-1.16, -9.45, 41.44], [-5.04, -5.98, 41.44], [-5.42, -0.79, 41.44], [-1.54, -4.41, 41.44], [-6.41, -3.45, 40.62], [-2.54, -1.74, 40.63], [-6.4, -8.82, 40.63], [-2.54, -6.61, 40.62], [-3.52, -4.4, 39.81], [-7.4, -0.78, 39.81], [-0.03, -5.98, 39.8], [-3.9, -9.45, 39.8], [-1.6, -5.14, 39.5], [-5.47, -0.05, 39.5], [-1.11, -3.49, 38.91], [-4.99, -1.7, 38.91], [-0.89, -8.55, 38.83], [-4.77, -6.88, 38.83], [-2.2, -5.99, 38.01], [-6.08, -9.5, 37.98], [-6.07, -4.47, 38.07], [-2.18, -0.69, 37.94], [-7.39, -1.71, 37.13], [-3.56, -3.43, 37.11], [-7.09, -6.89, 37.07], [-3.29, -8.58, 36.84], [-6.74, -5.18, 36.55], [-2.8, -0.04, 36.37], [-0.62, -4.44, 36.33], [-4.39, -0.83, 36.1], [-4.71, -5.88, 36.12], [-0.84, -9.46, 35.92], [-5.87, -8.5, 35.28], [-1.95, -6.99, 35.2], [-5.84, -3.7, 35.55], [-1.81, -1.53, 35.45], [-2.79, -9.63, 34.37], [-6.76, -5.89, 34.62], [-7.09, -0.95, 34.44], [-3.27, -4.29, 34.43], [-0.94, -0.14, 34.06], [-4.85, -5.18, 34.27], [-0.24, -8.91, 33.19], [-4.29, -6.72, 33.6], [-0.32, -3.48, 33.87], [-4.2, -1.57, 33.3], [-1.59, -1.29, 32.87], [-5.61, -4.04, 32.97]], "largest_force_eV_per_A": 0.075}, "notes_on_the_results": {"warnings": ["Ba₃W₂O₉'s bare levels, and so the dipole, are those of its partly filled plane, and may be far from a real surface's. So may the line-up, where the crystals hardly bond.", "In the joined cell, through much of the slab of Ba₃W₂O₉, some distances between neighbours have changed by about 0.3 Å beyond any strain, so it may no longer have the structure that is named."]}, "run_times": ["structure search with the learned potential PET-MAD and D3 (272 atoms): 653 s on 16 vCPUs (AMD EPYC).", "r²SCAN+rVV10 potentials and edges of a bulk crystal in our DFT code, 2 runs (16 to 28 atoms): 6 to 11 s each on 16 vCPUs (AMD EPYC, Intel Xeon).", "HSE06 band edges of a bulk crystal in our DFT code (16 atoms): 13 s on 16 vCPUs (AMD EPYC).", "HSE06 band edges of a bulk crystal in our DFT code (28 atoms): 9 s on 60 vCPUs (AMD EPYC).", "r²SCAN+rVV10 relaxation of a slab in our DFT code, 3 runs (112 to 272 atoms): 64 to 918 s each on 16 vCPUs (AMD EPYC).", "r²SCAN+rVV10 single point of a slab in our DFT code, 3 runs (112 to 272 atoms): 62 to 543 s each on 16 vCPUs (AMD EPYC, Intel Xeon)."]}